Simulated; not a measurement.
{"series": "On bare α-Al₂O₃(0001), a reagent converts the oxide: one Al atom leaves with CH₃ ligands, and the rest of the reagent stays", "what_changes": "the reagent", "about": "These values are gathered from the members' own records, and the series may have further members that aren't given here. A pair of members is compared in the methods that have both. The methods disagree on it if two put it in opposite orders, each by more than any stated margin, and it's otherwise too close to tell if one is within that margin. Signs are counted likewise. A percentage is null where the mean size is within the margin. Agreement between methods doesn't show that they're right.", "quantities": [{"quantity": "the energy of the conversion, in eV", "methods_and_checks": ["A model of a step in thermal atomic layer etching. Materials and reagents are varied systematically, so this pair needn't be a known or workable etch. Each value is the energy of its equation's right side less the left, so a large positive one is a very unfavourable step. What isn't in square brackets is a gas. Each gas is the one written molecule, though some would condense or form dimers, as those of Al and Ga do strongly. A conversion counts from the free reagent and the bare surface, so it includes the binding of all that stays. The merely adsorbed reagent may lie far lower, so a negative value doesn't show that the oxide is etched. Plane-wave PAW DFT, with no zero-point terms. Learned potentials proposed the structures, r²SCAN+rVV10 converged them, and any other method is a single point on those. RPBE has no dispersion term, so can put a state that dispersion binds, as it does a large adsorbed molecule, far too high. This sort of step hasn't been checked against measurements on surfaces. With two or more ligands on the atom, one search alone can miss a far lower form. "], "members": [{"member": "B(CH₃)₃", "note": "[surface] + B(CH₃)₃ → [converted surface] + Al(CH₃)₃.", "r²SCAN+rVV10": 0.93, "HSE06-D3(BJ)": 1.02, "rev-vdW-DF2": 0.68, "RPBE": 0.37, "ωB97M-V": 0.84}, {"member": "Ga(CH₃)₃", "note": "[surface] + Ga(CH₃)₃ → [converted surface] + Al(CH₃)₃.", "r²SCAN+rVV10": 2.24, "HSE06-D3(BJ)": 2.26, "rev-vdW-DF2": 2.25, "RPBE": 2.26, "ωB97M-V": 2.31}, {"member": "In(CH₃)₃", "note": "[surface] + In(CH₃)₃ → [converted surface] + Al(CH₃)₃.", "r²SCAN+rVV10": 3.12, "HSE06-D3(BJ)": 3.17, "rev-vdW-DF2": 3.16, "RPBE": 3.29, "ωB97M-V": 3.26}, {"member": "Zn(CH₃)₂", "note": "[surface] + 2 Zn(CH₃)₂ → [converted surface, 1 CH₃] + Al(CH₃)₃.", "r²SCAN+rVV10": 1.07, "HSE06-D3(BJ)": 0.93, "rev-vdW-DF2": 1.52, "RPBE": 2.16, "ωB97M-V": 1.17}], "agreement": {"margin": 0.03, "all methods but RPBE": {"on_each_member's_sign": {"agree": 4, "disagree": 0}, "on_each_pair's_order": {"agree": 5, "disagree": 1}}, "all methods": {"on_each_member's_sign": {"agree": 4, "disagree": 0}, "on_each_pair's_order": {"agree": 5, "disagree": 1}}, "HSE06-D3(BJ) against r²SCAN+rVV10": {"on_each_member's_sign": {"agree": 4, "disagree": 0}, "on_each_pair's_order": {"agree": 5, "disagree": 1}, "mean_difference": 0.005, "mean_absolute_difference_as_percent_of_the_mean_size": 4.1, "mean_absolute_difference_in_changes_between_members_as_percent_of_their_mean_size": 9.3}, "rev-vdW-DF2 against r²SCAN+rVV10": {"on_each_member's_sign": {"agree": 4, "disagree": 0}, "on_each_pair's_order": {"agree": 6, "disagree": 0}, "mean_difference": 0.0625, "mean_absolute_difference_as_percent_of_the_mean_size": 10.2, "mean_absolute_difference_in_changes_between_members_as_percent_of_their_mean_size": 27.5}, "ωB97M-V against r²SCAN+rVV10": {"on_each_member's_sign": {"agree": 4, "disagree": 0}, "on_each_pair's_order": {"agree": 6, "disagree": 0}, "mean_difference": 0.055, "mean_absolute_difference_as_percent_of_the_mean_size": 5.4, "mean_absolute_difference_in_changes_between_members_as_percent_of_their_mean_size": 9.3}, "RPBE against r²SCAN+rVV10": {"on_each_member's_sign": {"agree": 4, "disagree": 0}, "on_each_pair's_order": {"agree": 6, "disagree": 0}, "mean_difference": 0.18, "mean_absolute_difference_as_percent_of_the_mean_size": 25.0, "mean_absolute_difference_in_changes_between_members_as_percent_of_their_mean_size": 65.9}}}]}